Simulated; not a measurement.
{"series": "The slip by 1/2[1 -1 1] on (1 1 0) in bcc Mo, by normal strain", "what_changes": "the normal strain", "about": "These values are gathered from the members' own records, and the series may have further members that aren't given here. A pair of members is compared in the methods that have both. The methods disagree on it if two put it in opposite orders, each by more than any stated margin, and it's otherwise too close to tell if one is within that margin. Signs are counted likewise. A percentage is null where the mean size is within the margin. Agreement between methods doesn't show that they're right.", "quantities": [{"quantity": "the highest energy on the straight path, in mJ/m²", "methods_and_checks": [{"for": ["−3% of normal strain", "+3% of normal strain"], "about": "r²SCAN relaxed a member in the DFT code, with plane waves and PAW, and any other functional is a single point on that structure, scaled to its own volume but for HSE06 and TASK. The strain lies along the normal, with the plane's lattice held. Every functional's energy is at r²SCAN's constant normal stress, and counts the work done against that, which is most of the strain's effect, so their agreement on it says little. The energy of slip hasn't been checked against measurements. The effect of strain or of carriers hasn't been checked against measurements."}, {"for": ["none"], "about": "r²SCAN relaxed a member in the DFT code, with plane waves and PAW, and any other functional is a single point on that structure, scaled to its own volume but for HSE06 and TASK. The energy of slip hasn't been checked against measurements."}], "members": [{"member": "−3% of normal strain", "r2SCAN": 1780.0, "PBEsol": 1709.0, "RPBE": 1598.0, "LDA": 1711.0}, {"member": "none", "r2SCAN": 1555.0, "PBEsol": 1489.0, "RPBE": 1373.0, "LDA": 1493.0}, {"member": "+3% of normal strain", "r2SCAN": 1327.0, "PBEsol": 1265.0, "RPBE": 1142.0, "LDA": 1273.0}], "agreement": {"margin": 5.0, "all methods": {"on_each_member's_sign": {"agree": 3, "disagree": 0}, "on_each_pair's_order": {"agree": 3, "disagree": 0}}, "PBEsol against r2SCAN": {"on_each_member's_sign": {"agree": 3, "disagree": 0}, "on_each_pair's_order": {"agree": 3, "disagree": 0}, "mean_difference": -66.3, "mean_absolute_difference_as_percent_of_the_mean_size": 4.3, "mean_absolute_difference_in_changes_between_members_as_percent_of_their_mean_size": 2.0}, "RPBE against r2SCAN": {"on_each_member's_sign": {"agree": 3, "disagree": 0}, "on_each_pair's_order": {"agree": 3, "disagree": 0}, "mean_difference": -183.0, "mean_absolute_difference_as_percent_of_the_mean_size": 11.8, "mean_absolute_difference_in_changes_between_members_as_percent_of_their_mean_size": 0.7}, "LDA against r2SCAN": {"on_each_member's_sign": {"agree": 3, "disagree": 0}, "on_each_pair's_order": {"agree": 3, "disagree": 0}, "mean_difference": -61.7, "mean_absolute_difference_as_percent_of_the_mean_size": 4.0, "mean_absolute_difference_in_changes_between_members_as_percent_of_their_mean_size": 3.3}}}]}